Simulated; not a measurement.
{"material": "Fd-3m ZrW₂(100) on I4₁/a BaMoO₄(001)", "family": "metals on semiconductors and insulators", "design": {"substrate": "BaMoO4", "film": "ZrW2", "fit": 1}, "method": "One abrupt interface between two stoichiometric slabs in vacuum, at 0 K, with the film strained to the substrate. Indices are on the axes of each space group's standard setting. Each crystal was relaxed beforehand in r²SCAN+rVV10 in VASP. The learned potential PET-MAD ranked its faces and endings, and with D3 chose the arrangement, and but for magnetic metals and some other magnets set the film's thinning and inner displacements and each slab's far face, which DFT holds as they are. r²SCAN+rVV10 in our DFT code (PAW, 480 eV, dipole correction) relaxed up to 6 Å on each side of the interface, and the same atoms of each slab alone, for up to three pairs of endings. The values are those of the pair with the highest work of separation less the cost of its two cuts, which is the potential's less what the bare slabs gain in DFT. Band edges are those of the unstrained bulk crystals in HSE06, plus any spin–orbit shift from r²SCAN in VASP, lined up by the atoms' potentials in each slab's middle, and followed to the interface along any field there.", "check_against_measurements": {"summary": "The barriers were compared with published measurements on 249 pairs, whatever face was measured and with a pair's two barriers related by its measured gap, and were 0.45 eV off for electrons and 0.53 for holes (root mean square), with the largest misses on wide gaps. Their differences between two substrates under one metal beat predicting none, though for electrons only narrowly without the gaps of over 5 eV, but those between two metals on one substrate didn't: they were 0.44 eV off against 0.38, though 70% of those measured at 0.2 eV or more had the right sign. The works were compared with those of 62 pairs, mostly from liquid drops on ceramics or glass and then raised by 28% (the median by which the solid metals' calculated surface energies exceed their liquids' measured surface tensions), and were 0.76 J/m² too high on average, most of all on nitrides, SiC and diamond, and their differences were worse than predicting none (1.04 against 0.54 J/m²). The dipole is unchecked. Where two metals' barriers were calculated to differ by 0.65 eV or more, the measured difference was typically a third of that, so a ranking of metals is the calculation's, and may not hold in real contacts. The 25 electron barriers that were calculated at 0.6 eV or less, with 1.5 eV or more for holes, were 0.5 eV too low on average. About a fifth of the library was added after this comparison: most of its magnets, ordered alloys and semimetals, every crystal of over 24 atoms, and those with Pr, Nd or a noble gas. Eleven electron barriers with those metals, seven of them Cr's, were then 0.77 eV off, or 0.43 without Cr on BN, which was 2.2 eV too low. Three more were stopped unfinished.", "properties": {"electron barrier": {"bar": "missed, with an error in a change of substrate of 0.63 eV, against a bar of 0.40 and 1.31 for predicting no change", "least_change_taken_as_resolved": "0.65 eV"}, "hole barrier": {"bar": "missed, with an error in a change of substrate of 0.80 eV, against a bar of 0.40 and 1.71 for predicting no change", "least_change_taken_as_resolved": "0.8 eV"}}, "failed": {"a barrier's change between two metals on one substrate": "an error of 0.44 eV, against a bar of 0.40 and 0.38 for predicting no change", "work of separation": "an error in a change of 1.04 J/m², against a bar of 0.45 and 0.54 for predicting no change"}}, "known_limit": "Against measurements of liquid metals on crystals with a gap, this method's works of separation did worse than predicting no change. They are those of ideal, clean faces, and can be many times the measured ones, above all on diamond, SiC and nitrides. Our DFT code often warns that a k-mesh, which is shifted off Γ, lacks the crystal's symmetry. For 107 bulk crystals with that warning, the HSE06 gaps were within 0.1 eV of VASP's. Its effect on the slabs is untested.", "warnings": ["Nothing tests how far the two crystals would react in time, or whether this interface could be grown. Other faces, endings or oxygen contents can give very different values."], "caution": "Some of these results are doubtful; see the notes after them.", "substrate": {"formula": "BaMoO4", "space_group": "I4_1/a", "lattice_lengths_A": [5.588, 5.588, 12.626], "face": "(001)", "cells_in_the_ending": 1, "outer_planes_before_relaxing": "O₂, BaMo at 1.0 Å, O₂ at 2.0 Å", "on_the_relaxed_bare_face": "each element's outermost atom lies at a depth of 0.0 Å for O, 0.9 Å for Ba and 1.0 Å for Mo", "hse06_gap_eV": 5.52, "r2scan_rvv10_gap_without_spin_orbit_coupling_eV": 4.45, "spin_orbit_coupling_included": true, "bare_ionisation_energy_eV": 7.99, "bare_electron_affinity_eV": 2.47}, "film": {"formula": "ZrW2", "space_group": "Fd-3m", "lattice_lengths_A": [7.607, 7.607, 7.607], "face": "(100)", "cells_in_the_ending": 1, "outer_planes_before_relaxing": "Zr, W₂ at 1.0 Å, Zr at 1.9 Å, W₂ at 2.9 Å", "on_the_relaxed_bare_face": "each element's outermost atom lies at a depth of 0.0 Å for Zr and 0.8 Å for W", "note": "The lattice lengths are the unstrained crystal's, and the bare levels the strained film's.", "bare_work_function_eV": 3.56}, "fit": "1 cell of ZrW₂(100) on 1 of BaMoO₄(001), with [011] along [100], in 31.2 Å² and 57 atoms; the film is strained by +3.9% and +3.9% in the plane and −3.5% along its normal", "values": {"electron_barrier_eV": 0.77, "hole_barrier_eV": 4.76, "work_of_separation_J_per_m2": 2.31, "shortest_distance_across_A": 2.05, "interface_dipole_eV": 0.33}, "standard_errors": {"work_of_separation_J_per_m2": 0.06, "electron_barrier_eV": 0.04, "hole_barrier_eV": 0.04, "interface_dipole_eV": 0.33, "shortest_distance_across_A": 0.03}, "definitions": {"electron_barrier_eV": "The substrate's conduction edge less the Fermi level.", "hole_barrier_eV": "The Fermi level less the substrate's valence edge.", "work_of_separation_J_per_m2": "The energy to part the interface into two relaxed slabs, with the film still strained.", "shortest_distance_across_A": "The shortest distance between an atom of the substrate and one of the film.", "interface_dipole_eV": "How far joining raises the film's levels against the substrate's, from where a common vacuum level puts them.", "standard_errors": "Rough allowances for tied endings, a field in a slab, charge in r²SCAN's bands or a semimetal's gap on the k-mesh. They aren't statistical, and leave out the method's own error."}, "search": ["the learned potential PET-MAD, with D3's dispersion, relaxed 32 placings of 2 pairs of endings, and has a work of separation of 2.01 J/m² for this one", "BaMoO₄ ends, before relaxing and in one cell of its face, in O₂, BaMo at 1.0 Å, O₂ at 2.0 Å", "ZrW₂ ends, before relaxing and in one cell of its face, in Zr, W₂ at 1.0 Å, Zr at 1.9 Å, W₂ at 2.9 Å"], "other_endings": ["in the same DFT with ZrW₂ ending in W₂, Zr at 1.0 Å, W₂ at 1.9 Å, Zr at 2.9 Å, which ranks 0.11 J/m² behind: electron barrier 0.69 eV, hole barrier 4.83 eV, dipole +0.98 eV and work of separation 2.19 J/m², with a bare work function of 4.14 eV for ZrW₂ and W–O nearest across (its joined cell's furthest atom, of O, moved 0.83 Å)", "another pair of endings ties with the first, in this ranking or in the potential's alone, so its values could have come first"], "bonding": "shortest distance across 2.05 Å (W–O, the film's atom first); contacts within 1.17 times their covalent radii and 0.7 Å of both atoms' shortest: W–O 6.4 per nm² at 2.05–2.07 Å, Zr–O 9.6 per nm² at 2.06–2.21 Å", "structure": {"cell_A": [[5.588, 0.0, 0.0], [0.0, 5.588, 0.0], [0.0, 0.0, 44.8]], "symbols": "O O Ba Mo O O O O Ba Mo O O O O Ba Mo O O O O Ba Mo O O O O Ba Mo O O O O Ba Mo O O W W Zr W W Zr W W Zr W W Zr W W Zr W W Zr W W Zr", "substrate_atoms": 36, "positions_from_the_learned_potential_A": [[1.22, 3.56, 7.14], [4.35, 2.03, 7.14], [2.79, 5.59, 8.08], [5.58, 2.79, 8.13], [4.81, 4.1, 9.08], [0.78, 1.48, 9.07], [3.49, 1.49, 10.24], [2.09, 4.09, 10.24], [5.59, 0.0, 11.22], [2.79, 2.79, 11.22], [1.5, 2.1, 12.21], [4.09, 3.49, 12.21], [4.09, 0.69, 13.38], [1.5, 4.9, 13.38], [0.0, 2.79, 14.38], [2.79, 0.0, 14.38], [2.1, 1.3, 15.37], [3.49, 4.29, 15.37], [0.69, 4.29, 16.54], [4.9, 1.3, 16.54], [2.79, 2.79, 17.53], [0.0, 0.0, 17.53], [4.29, 4.9, 18.53], [1.3, 0.69, 18.53], [1.3, 3.49, 19.7], [4.29, 2.1, 19.7], [2.8, 5.58, 20.7], [0.0, 2.79, 20.66], [4.92, 4.1, 21.65], [0.69, 1.49, 21.64], [3.41, 1.52, 23.09], [2.24, 4.22, 23.35], [0.01, 0.02, 23.7], [2.84, 2.74, 24.24], [1.32, 1.88, 25.1], [3.97, 4.21, 25.3], [5.35, 1.51, 37.66], [5.35, 4.46, 37.66], [2.56, 0.19, 36.88], [1.16, 2.98, 36.06], [3.94, 2.98, 36.05], [5.35, 0.19, 35.12], [2.56, 4.38, 34.22], [2.56, 1.58, 34.22], [5.35, 2.98, 33.28], [3.95, 0.18, 32.35], [1.16, 0.18, 32.35], [2.56, 2.98, 31.43], [5.35, 1.58, 30.52], [5.36, 4.37, 30.52], [2.55, 0.18, 29.61], [1.17, 2.96, 28.64], [3.92, 2.99, 28.67], [5.34, 0.15, 27.9], [2.7, 4.5, 26.88], [2.45, 1.48, 26.83], [5.25, 2.82, 26.11]], "relaxed_positions_A": [[1.22, 3.56, 7.14], [4.35, 2.03, 7.14], [2.79, 5.59, 8.08], [5.58, 2.79, 8.13], [4.81, 4.1, 9.08], [0.78, 1.48, 9.07], [3.49, 1.49, 10.24], [2.09, 4.09, 10.24], [5.59, 0.0, 11.22], [2.79, 2.79, 11.22], [1.5, 2.1, 12.21], [4.09, 3.49, 12.21], [4.09, 0.69, 13.38], [1.5, 4.9, 13.38], [0.0, 2.79, 14.38], [2.79, 0.0, 14.38], [2.1, 1.3, 15.37], [3.49, 4.29, 15.37], [0.69, 4.29, 16.54], [4.9, 1.3, 16.54], [2.79, 2.79, 17.53], [0.0, 0.0, 17.53], [4.29, 4.9, 18.53], [1.3, 0.69, 18.53], [1.3, 3.49, 19.7], [4.29, 2.1, 19.7], [2.84, 5.56, 20.78], [0.02, 2.77, 20.67], [4.98, 4.08, 21.68], [0.73, 1.47, 21.63], [3.53, 1.48, 22.94], [2.45, 4.34, 23.52], [0.03, 0.02, 23.75], [2.79, 2.67, 24.04], [1.18, 2.05, 25.02], [4.34, 4.95, 25.97], [5.22, 1.53, 37.58], [5.22, 4.49, 37.58], [2.42, 0.22, 36.8], [1.03, 3.01, 35.98], [3.81, 3.01, 35.97], [5.22, 0.21, 35.04], [2.42, 4.4, 34.14], [2.42, 1.61, 34.14], [5.22, 3.01, 33.2], [3.82, 0.21, 32.27], [1.03, 0.21, 32.27], [2.42, 3.01, 31.35], [5.21, 1.62, 30.45], [5.22, 4.4, 30.46], [2.43, 0.21, 29.54], [1.02, 3.04, 28.56], [3.77, 3.01, 28.64], [5.2, 0.21, 27.77], [2.53, 4.63, 26.87], [2.27, 1.67, 26.74], [5.05, 3.02, 26.03]], "largest_force_eV_per_A": 0.194}, "notes_on_the_results": {"warnings": ["The joined cell has rearranged, moving an atom of O in BaMoO₄ by 1.9 Å, and another search could end elsewhere.", "The crystals have begun to react or mix, and the values include that. These atoms have lost at least half of their shortest bonds to their own crystal, and are bonded to the other: 1 O of BaMoO₄ (from Mo to W)."]}, "run_times": ["structure search with the learned potential PET-MAD and D3 (57 atoms): 405 s on 16 vCPUs (AMD EPYC).", "r²SCAN+rVV10 potentials and edges of a bulk crystal in our DFT code (12 atoms): 6 s on 16 vCPUs (AMD EPYC).", "HSE06 band edges of a bulk crystal in our DFT code (12 atoms): 9 s on 16 vCPUs (AMD EPYC).", "r²SCAN+rVV10 relaxation of a slab in our DFT code, 5 runs (21 to 57 atoms): 53 to 695 s each on 16 vCPUs (Intel Xeon).", "r²SCAN+rVV10 single point of a slab in our DFT code, 5 runs (21 to 57 atoms): 30 to 299 s each on 16 vCPUs (AMD EPYC, Intel Xeon)."]}